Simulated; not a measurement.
{"material": "P-3m1 HfS₂(0001) on P4/mbm RbAlF₄(100)", "family": "junctions of semiconductors and insulators", "design": {"substrate": "RbAlF4", "film": "HfS2", "fit": 1}, "method": "One abrupt interface between two stoichiometric slabs in vacuum, at 0 K, with the film strained to the substrate. Indices are on the axes of each space group's standard setting. Each crystal was relaxed beforehand in r²SCAN+rVV10 in VASP. The learned potential PET-MAD ranked its faces and endings, and with D3 chose the arrangement, and but for magnetic metals and some other magnets set the film's thinning and inner displacements and each slab's far face, which DFT holds as they are. r²SCAN+rVV10 in our DFT code (PAW, 480 eV, dipole correction) relaxed up to 6 Å on each side of the interface, and the same atoms of each slab alone, for up to three pairs of endings. The values are those of the pair with the highest work of separation less the cost of its two cuts, which is the potential's less what the bare slabs gain in DFT. Band edges are those of the unstrained bulk crystals in HSE06, plus any spin–orbit shift from r²SCAN in VASP, lined up by the atoms' potentials in each slab's middle, and followed to the interface along any field there.", "check_against_measurements": {"summary": "The valence offsets were compared with published measurements on 103 pairs, whatever face was measured, and the conduction offsets on 40, many of them derived from measured gaps. They were 0.91 and 0.93 eV off (root mean square). Half of the valence offsets were within 0.38 eV, but 19 missed by over 1 eV, and the worst by 3.9 eV. Sorted afterwards, those with a face that is said to be made neutral by a partly filled plane, or with a warning of a field, did no better than predicting no change, and those with a gap of over 6 eV were about 1.2 eV off. The work and the dipole are unchecked. About a fifth of the library was added after this comparison: most of its magnets, ordered alloys and semimetals, every crystal of over 24 atoms, and those with Pr, Nd or a noble gas.", "properties": {"valence offset": {"bar": "missed, with a mean error in a change of 0.92 eV, against a bar of 0.35 and 1.76 for predicting no change", "least_change_taken_as_resolved": "0.95 eV"}, "conduction offset": {"bar": "missed, with a mean error in a change of 0.70 eV, against a bar of 0.35 and 1.42 for predicting no change", "least_change_taken_as_resolved": "0.95 eV"}}}, "warnings": ["Nothing tests how far the two crystals would react in time, or whether this interface could be grown. Other faces, endings or oxygen contents can give very different values."], "substrate": {"formula": "RbAlF4", "space_group": "P4/mbm", "lattice_lengths_A": [5.074, 5.074, 6.233], "face": "(100)", "cells_in_the_ending": 1, "outer_planes_before_relaxing": "F, RbAlF₂ at 1.0 Å, F at 2.0 Å, F at 2.5 Å", "on_the_relaxed_bare_face": "each element's outermost atom lies at a depth of 0.0 Å for F, 0.6 Å for Rb and 1.1 Å for Al", "hse06_gap_eV": 9.66, "r2scan_rvv10_gap_without_spin_orbit_coupling_eV": 8.23, "spin_orbit_coupling_included": true, "bare_ionisation_energy_eV": 9.63, "bare_electron_affinity_eV": -0.03}, "film": {"formula": "HfS2", "space_group": "P-3m1", "lattice_lengths_A": [3.63, 3.63, 5.885], "face": "(0001)", "cells_in_the_ending": 1, "outer_planes_before_relaxing": "S, Hf at 1.4 Å, S at 2.9 Å", "on_the_relaxed_bare_face": "each element's outermost atom lies at a depth of 0.0 Å for S and 1.4 Å for Hf", "note": "The lattice lengths are the unstrained crystal's, and the bare levels the strained film's.", "hse06_gap_eV": 1.85, "r2scan_rvv10_gap_without_spin_orbit_coupling_eV": 1.33, "spin_orbit_coupling_included": true, "bare_ionisation_energy_eV": 6.9, "bare_electron_affinity_eV": 5.05}, "fit": "8 cells of HfS₂(0001) on 3 of RbAlF₄(100), with [1-100] along [001], in 94.9 Å² and 240 atoms; the film is strained by +4.9% and −0.9% in the plane and −1.0% along its normal", "values": {"valence_offset_eV": 2.94, "conduction_offset_eV": -4.88, "work_of_separation_J_per_m2": 0.22, "shortest_distance_across_A": 3.14, "interface_dipole_eV": 0.21, "alignment": "straddling (type I), with the lower conduction edge in HfS₂ and the higher valence edge in HfS₂"}, "standard_errors": {}, "definitions": {"valence_offset_eV": "The film's valence edge less the substrate's.", "conduction_offset_eV": "The film's conduction edge less the substrate's.", "work_of_separation_J_per_m2": "The energy to part the interface into two relaxed slabs, with the film still strained.", "shortest_distance_across_A": "The shortest distance between an atom of the substrate and one of the film.", "interface_dipole_eV": "How far joining raises the film's levels against the substrate's, from where a common vacuum level puts them."}, "search": ["the learned potential PET-MAD, with D3's dispersion, relaxed 32 placings of 2 pairs of endings, and has a work of separation of 0.28 J/m² for this one", "RbAlF₄ ends, before relaxing and in one cell of its face, in F, RbAlF₂ at 1.0 Å, F at 2.0 Å, F at 2.5 Å", "HfS₂ ends, before relaxing and in one cell of its face, in S, Hf at 1.4 Å, S at 2.9 Å"], "other_endings": ["in the same DFT with RbAlF₄ ending in F, RbAlF₂ at 1.5 Å, F at 2.5 Å, which ranks 0.05 J/m² behind: valence offset +3.17 eV, conduction offset −4.64 eV, dipole +0.19 eV and work of separation 0.22 J/m², with a bare ionisation energy of 9.88 eV for RbAlF₄ and S–F nearest across (its joined cell's furthest atom, of F, moved 1.11 Å)"], "bonding": "shortest distance across 3.14 Å (S–F, the film's atom first); contacts within 1.17 times their covalent radii and 0.7 Å of both atoms' shortest: S–Rb 4.2 per nm² at 3.48–3.64 Å", "structure": {"cell_A": [[0.0, 6.233, 0.0], [-15.223, 0.0, 0.0], [0.0, 0.0, 56.0]], "symbols": "F Rb Al F F F F Rb Al F F F F Rb Al F F F F Rb Al F F F F Rb Al F F F F Rb Al F F F F Rb Al F F F F Rb Al F F F F Rb Al F F F F Rb Al F F F F Rb Al F F F F Rb Al F F F F Rb Al F F F F Rb Al F F F F Rb Al F F F F Rb Al F F F F Rb Al F F F F Rb Al F F F F Rb Al F F F F Rb Al F F F F Rb Al F F F F Rb Al F F F F Rb Al F F F F Rb Al F F F S Hf S S Hf S S Hf S S Hf S S Hf S S Hf S S Hf S S Hf S S Hf S S Hf S S Hf S S Hf S S Hf S S Hf S S Hf S S Hf S S Hf S S Hf S S Hf S S Hf S S Hf S S Hf S S Hf S S Hf S S Hf S S Hf S S Hf S S Hf S S Hf S S Hf S S Hf S S Hf S", "substrate_atoms": 144, "positions_from_the_learned_potential_A": [[-6.17, 0.01, 6.7], [-10.36, 3.13, 7.26], [-7.54, 0.0, 7.74], [-7.91, 1.67, 7.42], [-7.9, 4.57, 7.42], [-9.12, 0.0, 8.73], [-6.64, 0.0, 9.26], [-7.67, 3.12, 10.14], [-10.14, 0.0, 10.24], [-10.18, 4.47, 10.2], [-10.18, 1.76, 10.21], [-8.63, 0.0, 11.26], [-6.08, 6.23, 11.77], [-10.15, 3.12, 12.78], [-7.61, 0.0, 12.78], [-7.61, 1.76, 12.78], [-7.61, 4.47, 12.78], [-9.13, 0.0, 13.81], [-6.59, 0.0, 14.3], [-7.61, 3.12, 15.32], [-10.15, 0.0, 15.32], [-10.15, 4.47, 15.32], [-10.15, 1.76, 15.32], [-8.63, 0.0, 16.34], [-6.1, 0.0, 16.84], [-10.15, 3.12, 17.86], [-7.61, 0.0, 17.86], [-7.61, 1.76, 17.86], [-7.61, 4.47, 17.86], [-9.13, 0.0, 18.88], [-6.59, 0.0, 19.37], [-7.61, 3.12, 20.4], [-10.15, 0.0, 20.4], [-10.15, 4.47, 20.4], [-10.15, 1.76, 20.4], [-8.62, 6.2, 21.4], [-6.09, 6.22, 21.91], [-10.22, 3.03, 23.09], [-7.61, 0.04, 22.93], [-7.66, 1.8, 22.84], [-7.64, 4.53, 23.05], [-9.18, 0.13, 23.89], [-6.58, 0.2, 24.42], [-7.8, 3.15, 26.03], [-10.06, 6.16, 25.42], [-10.53, 4.5, 25.56], [-10.31, 1.55, 25.96], [-8.64, 5.9, 26.37], [-1.09, 0.01, 6.7], [-5.29, 3.13, 7.26], [-2.47, 0.0, 7.74], [-2.83, 1.67, 7.42], [-2.83, 4.57, 7.42], [-4.04, 0.0, 8.73], [-1.56, 0.0, 9.26], [-2.6, 3.12, 10.14], [-5.07, 0.0, 10.24], [-5.11, 4.47, 10.2], [-5.11, 1.76, 10.21], [-3.56, 0.0, 11.26], [-1.01, 6.23, 11.77], [-5.07, 3.12, 12.78], [-2.54, 0.0, 12.78], [-2.54, 1.76, 12.78], [-2.54, 4.47, 12.78], [-4.05, 0.0, 13.81], [-1.52, 0.0, 14.3], [-2.54, 3.12, 15.32], [-5.07, 0.0, 15.32], [-5.07, 4.47, 15.32], [-5.07, 1.76, 15.32], [-3.56, 0.0, 16.34], [-1.02, 0.0, 16.84], [-5.07, 3.12, 17.86], [-2.54, 0.0, 17.86], [-2.54, 1.76, 17.86], [-2.54, 4.47, 17.86], [-4.05, 0.0, 18.88], [-1.52, 0.0, 19.37], [-2.54, 3.12, 20.4], [-5.07, 0.0, 20.4], [-5.07, 4.47, 20.4], [-5.07, 1.76, 20.4], [-3.55, 0.04, 21.41], [-1.02, 6.18, 21.91], [-5.14, 3.02, 23.08], [-2.53, 0.03, 22.94], [-2.46, 1.79, 22.93], [-2.68, 4.51, 22.99], [-4.09, 0.19, 23.92], [-1.5, 6.18, 24.44], [-2.73, 3.3, 25.97], [-5.02, 6.21, 25.41], [-5.44, 4.53, 25.47], [-5.3, 1.6, 25.94], [-3.66, 5.96, 26.44], [-11.24, 0.01, 6.7], [-0.21, 3.13, 7.26], [-12.62, 0.0, 7.74], [-12.98, 1.67, 7.42], [-12.98, 4.57, 7.42], [-14.19, 0.0, 8.73], [-11.71, 0.0, 9.26], [-12.74, 3.12, 10.14], [-15.21, 0.0, 10.24], [-0.03, 4.47, 10.2], [-0.03, 1.76, 10.21], [-13.71, 0.0, 11.26], [-11.16, 6.23, 11.77], [0.0, 3.12, 12.78], [-12.69, 0.0, 12.78], [-12.69, 1.76, 12.78], [-12.69, 4.47, 12.78], [-14.2, 0.0, 13.81], [-11.66, 0.0, 14.3], [-12.69, 3.12, 15.32], [0.0, 0.0, 15.32], [0.0, 4.47, 15.32], [0.0, 1.76, 15.32], [-13.71, 0.0, 16.34], [-11.17, 0.0, 16.84], [0.0, 3.12, 17.86], [-12.69, 0.0, 17.86], [-12.69, 1.76, 17.86], [-12.69, 4.47, 17.86], [-14.2, 0.0, 18.88], [-11.66, 0.0, 19.37], [-12.69, 3.12, 20.4], [0.0, 0.0, 20.4], [0.0, 4.47, 20.4], [0.0, 1.76, 20.4], [-13.7, 6.2, 21.42], [-11.17, 0.04, 21.91], [-0.05, 3.3, 23.09], [-12.67, 0.03, 22.94], [-12.79, 1.78, 22.92], [-12.64, 4.51, 22.99], [-14.24, 6.19, 23.94], [-11.64, 0.16, 24.44], [-12.86, 2.97, 26.04], [-15.15, 0.12, 25.44], [-0.22, 4.72, 25.93], [-0.36, 1.8, 25.56], [-13.78, 0.34, 26.47], [-2.22, 0.17, 49.3], [-0.33, 5.39, 47.9], [-0.32, 1.27, 46.5], [-2.22, 0.28, 43.49], [-0.32, 5.5, 42.08], [-0.32, 1.37, 40.68], [-2.22, 0.28, 37.66], [-0.32, 5.5, 36.26], [-0.32, 1.37, 34.85], [-2.23, 0.37, 31.84], [-0.32, 5.61, 30.44], [-0.33, 1.48, 29.05], [-6.03, 0.17, 49.3], [-4.13, 5.39, 47.9], [-4.13, 1.27, 46.5], [-6.03, 0.28, 43.49], [-4.12, 5.5, 42.08], [-4.12, 1.37, 40.68], [-6.03, 0.28, 37.66], [-4.12, 5.5, 36.26], [-4.12, 1.37, 34.85], [-6.04, 0.38, 31.81], [-4.13, 5.61, 30.42], [-4.11, 1.49, 29.04], [-4.13, 3.29, 49.3], [-2.23, 2.27, 47.9], [-2.23, 4.38, 46.5], [-4.12, 3.4, 43.49], [-2.22, 2.38, 42.08], [-2.22, 4.48, 40.68], [-4.12, 3.4, 37.66], [-2.22, 2.38, 36.26], [-2.22, 4.48, 34.85], [-4.14, 3.52, 31.84], [-2.22, 2.49, 30.48], [-2.21, 4.59, 29.05], [-9.84, 0.17, 49.3], [-7.94, 5.39, 47.9], [-7.94, 1.27, 46.5], [-9.83, 0.28, 43.49], [-7.93, 5.5, 42.08], [-7.93, 1.37, 40.68], [-9.83, 0.28, 37.66], [-7.93, 5.5, 36.26], [-7.93, 1.37, 34.85], [-9.83, 0.37, 31.82], [-7.94, 5.6, 30.41], [-7.93, 1.48, 29.03], [-7.93, 3.29, 49.3], [-6.03, 2.27, 47.9], [-6.03, 4.38, 46.5], [-7.93, 3.4, 43.49], [-6.03, 2.38, 42.08], [-6.03, 4.48, 40.68], [-7.93, 3.4, 37.66], [-6.03, 2.38, 36.26], [-6.03, 4.48, 34.85], [-7.93, 3.51, 31.82], [-6.02, 2.49, 30.43], [-6.03, 4.59, 29.0], [-13.64, 0.17, 49.3], [-11.74, 5.39, 47.9], [-11.74, 1.27, 46.5], [-13.64, 0.28, 43.49], [-11.74, 5.5, 42.08], [-11.74, 1.37, 40.68], [-13.64, 0.28, 37.66], [-11.74, 5.5, 36.26], [-11.74, 1.37, 34.85], [-13.64, 0.37, 31.84], [-11.74, 5.59, 30.43], [-11.75, 1.47, 29.04], [-11.74, 3.29, 49.3], [-9.84, 2.27, 47.9], [-9.84, 4.38, 46.5], [-11.74, 3.4, 43.49], [-9.83, 2.38, 42.08], [-9.83, 4.48, 40.68], [-11.74, 3.4, 37.66], [-9.83, 2.38, 36.26], [-9.83, 4.48, 34.85], [-11.74, 3.5, 31.84], [-9.84, 2.49, 30.44], [-9.85, 4.58, 29.02], [-0.32, 3.29, 49.3], [-13.65, 2.27, 47.9], [-13.64, 4.38, 46.5], [-0.32, 3.4, 43.49], [-13.64, 2.38, 42.08], [-13.64, 4.48, 40.68], [-0.32, 3.4, 37.66], [-13.64, 2.38, 36.26], [-13.64, 4.48, 34.85], [-0.32, 3.5, 31.85], [-13.65, 2.48, 30.46], [-13.65, 4.58, 29.04]], "relaxed_positions_A": [[-6.17, 0.01, 6.7], [-10.36, 3.13, 7.26], [-7.54, 0.0, 7.74], [-7.91, 1.67, 7.42], [-7.9, 4.57, 7.42], [-9.12, 0.0, 8.73], [-6.64, 0.0, 9.26], [-7.67, 3.12, 10.14], [-10.14, 0.0, 10.24], [-10.18, 4.47, 10.2], [-10.18, 1.76, 10.21], [-8.63, 0.0, 11.26], [-6.08, 6.23, 11.77], [-10.15, 3.12, 12.78], [-7.61, 0.0, 12.78], [-7.61, 1.76, 12.78], [-7.61, 4.47, 12.78], [-9.13, 0.0, 13.81], [-6.59, 0.0, 14.3], [-7.61, 3.12, 15.32], [-10.15, 0.0, 15.32], [-10.15, 4.47, 15.32], [-10.15, 1.76, 15.32], [-8.63, 0.0, 16.34], [-6.1, 0.0, 16.84], [-10.15, 3.12, 17.86], [-7.61, 0.0, 17.86], [-7.61, 1.76, 17.86], [-7.61, 4.47, 17.86], [-9.13, 0.0, 18.88], [-6.59, 0.0, 19.37], [-7.61, 3.12, 20.4], [-10.15, 0.0, 20.4], [-10.15, 4.47, 20.4], [-10.15, 1.76, 20.4], [-8.62, 6.21, 21.4], [-6.09, 6.22, 21.92], [-10.21, 3.05, 23.01], [-7.61, 0.04, 22.92], [-7.65, 1.8, 22.85], [-7.65, 4.53, 23.06], [-9.19, 0.13, 23.88], [-6.6, 0.18, 24.43], [-7.8, 3.12, 25.87], [-10.06, 6.15, 25.39], [-10.51, 4.48, 25.51], [-10.32, 1.53, 25.95], [-8.66, 5.89, 26.37], [-1.09, 0.01, 6.7], [-5.29, 3.13, 7.26], [-2.47, 0.0, 7.74], [-2.83, 1.67, 7.42], [-2.83, 4.57, 7.42], [-4.04, 0.0, 8.73], [-1.56, 0.0, 9.26], [-2.6, 3.12, 10.14], [-5.07, 0.0, 10.24], [-5.11, 4.47, 10.2], [-5.11, 1.76, 10.21], [-3.56, 0.0, 11.26], [-1.01, 6.23, 11.77], [-5.07, 3.12, 12.78], [-2.54, 0.0, 12.78], [-2.54, 1.76, 12.78], [-2.54, 4.47, 12.78], [-4.05, 0.0, 13.81], [-1.52, 0.0, 14.3], [-2.54, 3.12, 15.32], [-5.07, 0.0, 15.32], [-5.07, 4.47, 15.32], [-5.07, 1.76, 15.32], [-3.56, 0.0, 16.34], [-1.02, 0.0, 16.84], [-5.07, 3.12, 17.86], [-2.54, 0.0, 17.86], [-2.54, 1.76, 17.86], [-2.54, 4.47, 17.86], [-4.05, 0.0, 18.88], [-1.52, 0.0, 19.37], [-2.54, 3.12, 20.4], [-5.07, 0.0, 20.4], [-5.07, 4.47, 20.4], [-5.07, 1.76, 20.4], [-3.55, 0.04, 21.41], [-1.02, 6.19, 21.92], [-5.14, 3.05, 23.0], [-2.53, 0.03, 22.93], [-2.47, 1.79, 22.93], [-2.67, 4.51, 22.99], [-4.09, 0.18, 23.91], [-1.52, 6.18, 24.45], [-2.74, 3.29, 25.82], [-5.03, 6.21, 25.39], [-5.43, 4.52, 25.43], [-5.31, 1.6, 25.92], [-3.69, 5.96, 26.45], [-11.24, 0.01, 6.7], [-0.21, 3.13, 7.26], [-12.62, 0.0, 7.74], [-12.98, 1.67, 7.42], [-12.98, 4.57, 7.42], [-14.19, 0.0, 8.73], [-11.71, 0.0, 9.26], [-12.74, 3.12, 10.14], [-15.21, 0.0, 10.24], [-0.03, 4.47, 10.2], [-0.03, 1.76, 10.21], [-13.71, 0.0, 11.26], [-11.16, 6.23, 11.77], [0.0, 3.12, 12.78], [-12.69, 0.0, 12.78], [-12.69, 1.76, 12.78], [-12.69, 4.47, 12.78], [-14.2, 0.0, 13.81], [-11.66, 0.0, 14.3], [-12.69, 3.12, 15.32], [0.0, 0.0, 15.32], [0.0, 4.47, 15.32], [0.0, 1.76, 15.32], [-13.71, 0.0, 16.34], [-11.17, 0.0, 16.84], [0.0, 3.12, 17.86], [-12.69, 0.0, 17.86], [-12.69, 1.76, 17.86], [-12.69, 4.47, 17.86], [-14.2, 0.0, 18.88], [-11.66, 0.0, 19.37], [-12.69, 3.12, 20.4], [0.0, 0.0, 20.4], [0.0, 4.47, 20.4], [0.0, 1.76, 20.4], [-13.7, 6.21, 21.41], [-11.16, 0.03, 21.92], [-0.05, 3.27, 23.03], [-12.67, 0.02, 22.94], [-12.78, 1.78, 22.94], [-12.65, 4.5, 23.0], [-14.24, 6.19, 23.92], [-11.65, 0.14, 24.45], [-12.85, 2.95, 25.87], [-15.16, 0.11, 25.41], [-0.22, 4.72, 25.9], [-0.35, 1.8, 25.52], [-13.8, 0.33, 26.45], [-2.23, 0.17, 49.27], [-0.33, 5.38, 47.87], [-0.33, 1.26, 46.46], [-2.23, 0.27, 43.45], [-0.32, 5.49, 42.05], [-0.32, 1.36, 40.65], [-2.23, 0.27, 37.63], [-0.32, 5.49, 36.22], [-0.32, 1.36, 34.82], [-2.23, 0.37, 31.81], [-0.32, 5.6, 30.4], [-0.33, 1.48, 29.01], [-6.04, 0.17, 49.27], [-4.14, 5.38, 47.87], [-4.14, 1.26, 46.46], [-6.03, 0.27, 43.45], [-4.13, 5.49, 42.05], [-4.13, 1.36, 40.65], [-6.03, 0.27, 37.63], [-4.13, 5.49, 36.22], [-4.13, 1.36, 34.82], [-6.04, 0.38, 31.78], [-4.13, 5.61, 30.37], [-4.11, 1.5, 29.0], [-4.13, 3.29, 49.27], [-2.24, 2.27, 47.87], [-2.23, 4.38, 46.46], [-4.13, 3.39, 43.45], [-2.23, 2.37, 42.05], [-2.23, 4.48, 40.65], [-4.13, 3.39, 37.63], [-2.23, 2.37, 36.22], [-2.23, 4.48, 34.82], [-4.14, 3.53, 31.81], [-2.23, 2.49, 30.44], [-2.21, 4.58, 29.01], [-9.84, 0.17, 49.27], [-7.94, 5.38, 47.87], [-7.94, 1.26, 46.46], [-9.84, 0.27, 43.45], [-7.94, 5.49, 42.05], [-7.94, 1.36, 40.65], [-9.84, 0.27, 37.63], [-7.94, 5.49, 36.22], [-7.94, 1.36, 34.82], [-9.83, 0.38, 31.79], [-7.94, 5.6, 30.36], [-7.94, 1.48, 28.99], [-7.94, 3.29, 49.27], [-6.04, 2.27, 47.87], [-6.04, 4.38, 46.46], [-7.94, 3.39, 43.45], [-6.03, 2.37, 42.05], [-6.03, 4.48, 40.65], [-7.94, 3.39, 37.63], [-6.03, 2.37, 36.22], [-6.03, 4.48, 34.82], [-7.93, 3.51, 31.79], [-6.03, 2.49, 30.4], [-6.03, 4.59, 28.96], [-13.65, 0.17, 49.27], [-11.75, 5.38, 47.87], [-11.75, 1.26, 46.46], [-13.64, 0.27, 43.45], [-11.74, 5.49, 42.05], [-11.74, 1.36, 40.65], [-13.64, 0.27, 37.63], [-11.74, 5.49, 36.22], [-11.74, 1.36, 34.82], [-13.64, 0.37, 31.81], [-11.74, 5.59, 30.4], [-11.75, 1.47, 29.0], [-11.74, 3.29, 49.27], [-9.85, 2.27, 47.87], [-9.85, 4.38, 46.46], [-11.74, 3.39, 43.45], [-9.84, 2.37, 42.05], [-9.84, 4.48, 40.65], [-11.74, 3.39, 37.63], [-9.84, 2.37, 36.22], [-9.84, 4.48, 34.82], [-11.74, 3.5, 31.82], [-9.84, 2.48, 30.4], [-9.85, 4.58, 28.98], [-0.33, 3.29, 49.27], [-13.65, 2.27, 47.87], [-13.65, 4.38, 46.46], [-0.32, 3.39, 43.45], [-13.65, 2.37, 42.05], [-13.65, 4.48, 40.65], [-0.32, 3.39, 37.63], [-13.65, 2.37, 36.22], [-13.65, 4.48, 34.82], [-0.32, 3.51, 31.83], [-13.65, 2.48, 30.42], [-13.65, 4.58, 29.0]], "largest_force_eV_per_A": 0.036}, "run_times": ["structure search with the learned potential PET-MAD and D3 (240 atoms): 939 s on 16 vCPUs (AMD EPYC).", "r²SCAN+rVV10 potentials and edges of a bulk crystal in our DFT code, 2 runs (3 to 12 atoms): 5 to 7 s each on 16 vCPUs (AMD EPYC).", "HSE06 band edges of a bulk crystal in our DFT code, 2 runs (3 to 12 atoms): 8 to 9 s each on 16 vCPUs (AMD EPYC).", "r²SCAN+rVV10 relaxation of a slab in our DFT code, 5 runs (96 to 240 atoms): 93 to 1,962 s each on 16 vCPUs (AMD EPYC).", "r²SCAN+rVV10 single point of a slab in our DFT code, 5 runs (96 to 240 atoms): 75 to 526 s each on 16 vCPUs (AMD EPYC)."]}